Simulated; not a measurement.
{"formula": "La3NiIn11", "space_group": "P4/mmm", "property": "orbital make-up of the electronic states", "method": {"name": "r²SCAN, with Löwdin's projections of the states", "program": "our DFT code", "known_error": "In our tests on 61 crystals, our DFT code and VASP agreed within 0.05 eV on a centre and 1 point on a share nine times in ten, but another choice of orbitals often changes a share by 10 to 60% of itself, and typically moves a centre by 0.1 eV, or by 0.3 for an early metal's d and 0.7 for a metal's p."}, "notes": ["Our DFT code projects the states on free atoms' orbitals, made orthogonal by Löwdin's method, and our own script averages over energy, so counts and shares are approximate.", "A shell's centre is the mean energy of the middle 80% of its filled states, over all its element's atoms, and its marks are the means around their 10% and 90% points. Its count includes its share of the bonds, so a formally empty shell has one too.", "Energies are from the Fermi level, and states are counted down to −12 eV, or −17 for La 5d, In 5s and In 5p. A shell may have gaps between its marks, so its centre is a mean and needn't be a level. Weight in a distant band can pull a mark far out, and the centre too.", "Densities of states are of both spins, and are converged to about 5%, except beside narrow peaks and in dips. Those at the Fermi level are averaged over about 0.1 eV, so beside a steep edge they take in its tail.", "The rest of the states lies in shells that aren't named, such as most elements' outer s, or in no orbital, as between the atoms. Most metals' empty p shells aren't projected on, so their neighbours' counts and shares take in part of that weight.", "The d shell of La is wide enough to take in part of the neighbours' states, so its weight in the filled states and at the Fermi level can be too high.", "The f shell of La is empty in the free atom, so its count is mixed in from other states, and its weight in the filled states and at the Fermi level depends much on the projection.", "These states are calculated without spin–orbit coupling, which would split In 5p."], "values": {"filled_shells": {"La 5d": {"electrons_per_atom": 2.5, "centre_eV": -2.21, "lower_mark_eV": -5.8, "upper_mark_eV": -0.4}, "La 4f": {"electrons_per_atom": 0.1, "centre_eV": -1.2, "lower_mark_eV": -3.9, "upper_mark_eV": -0.1}, "Ni 3d": {"electrons_per_atom": 8.9, "centre_eV": -1.84, "lower_mark_eV": -2.6, "upper_mark_eV": -1.1}, "In 5s": {"electrons_per_atom": 1.1, "centre_eV": -5.32, "lower_mark_eV": -7.9, "upper_mark_eV": -2.3}, "In 5p": {"electrons_per_atom": 1.8, "centre_eV": -2.75, "lower_mark_eV": -6.8, "upper_mark_eV": -0.7}}, "states_at_the_fermi_level_per_eV_per_atom": 0.45, "mean_states_per_eV_per_atom_in_ranges_from_the_fermi_level": {"−1.5 to 0 eV": 0.61, "−0.3 to 0 eV": 0.42, "0 to 0.3 eV": 0.45, "0 to 1.5 eV": 0.49}, "shares_at_the_fermi_level_percent": {"In 5p": 46, "La 5d": 23, "In 5s": 14, "Ni 3d": 7, "La 4f": 6, "the rest": 3}, "states_at_the_fermi_level_per_eV_per_atom_of_its_element": {"La 5d": 0.51, "La 4f": 0.14, "Ni 3d": 0.5, "In 5s": 0.087, "In 5p": 0.28}}, "structure": {"cell": {"a": 4.723, "c": 17.128}, "sites": [["La", "1a", 0, 0, 0], ["La", "2g", 0, 0, 0.2797], ["Ni", "1b", 0, 0, 0.5], ["In", "1c", 0.5, 0.5, 0], ["In", "2h", 0.5, 0.5, 0.281], ["In", "4i", 0, 0.5, 0.1391], ["In", "4i", 0, 0.5, 0.416]], "relaxed_in": "r²SCAN", "starting_structure": "a guess, made by putting other elements into a known structure and scaling its cell"}, "ground_state": {"method": "r²SCAN", "program": "our DFT code", "energy_above_hull_meV_per_atom": 7, "magnetic_order": "none"}, "notes_on_the_results": {"notes": ["Within 1.5 eV of the Fermi level the density of states, per eV and atom and averaged over about 0.1 eV, is highest (1.28) at the lower end of that range. Within 1.5 eV of the Fermi level it is lowest (0.40) at −0.35 eV."]}, "run_times": {"this_property": ["Our DFT code, r²SCAN single point with density of states (15 atoms, 192 k-points, 784-point k-mesh for the density of states): 24 s on 16 vCPUs (AMD EPYC)."]}}